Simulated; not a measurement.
{"formula": "KFePd3O8", "space_group": "Cm", "property": "band gap", "method": {"name": "HSE06, without phonons or spin–orbit coupling", "program": "dft", "known_error": "In our tests on 44 magnetic insulators of 3d metals, HSE06 missed the measured gap, mostly an edge of absorption, by 0.7 eV on average, and was usually too wide."}, "notes": ["Whether the gap is direct is judged in the zone of the magnetic cell, which is twice as large as the crystal's primitive cell and folds its bands.", "The remaining notes are on the crystal's structure and ground state.", "r²SCAN can choose the wrong magnetic order, or give one to a crystal that really has none."], "caution": "The crystal's structure or ground state is in some doubt; see the notes after the results.", "structure": {"cell": {"a": 13.875, "b": 3.061, "c": 9.614, "beta": 131.64}, "sites": [["K", "2a", 0, 0, 0], ["Fe", "2a", 0.3352, 0, 0.1847], ["Pd", "2a", 0.1363, 0, 0.4648], ["Pd", "2a", 0.6585, 0, 0.8148], ["Pd", "2a", 0.851, 0, 0.5296], ["O", "2a", 0.0395, 0, 0.7425], ["O", "2a", 0.2837, 0, 0.9216], ["O", "2a", 0.3489, 0, 0.3963], ["O", "2a", 0.3359, 0, 0.6546], ["O", "2a", 0.6566, 0, 0.3469], ["O", "2a", 0.6105, 0, 0.5679], ["O", "2a", 0.7067, 0, 0.0604], ["O", "2a", 0.9489, 0, 0.2571]], "relaxed_in": "r²SCAN", "starting_structure": "a guess, made by putting other elements into another crystal's structure, and relaxing or resizing it with learned potentials"}, "values": {"band_gap_eV": 1.99, "gap_type": "indirect, but nearly direct", "least_direct_gap_eV": 2.01}, "ground_state": {"method": "r²SCAN", "program": "dft", "energy_above_hull_meV_per_atom": 0, "band_gap_eV": 0.66, "magnetic_order": "antiferromagnetic"}, "notes_on_the_results": {"notes": ["The remaining notes are on the crystal's structure and ground state.", "The crystal's relaxation moved far from the starting structure."]}, "run_times": {"this_property": ["HSE06 single point with band energies (26 atoms, 36 k-points, bands at 9 k-points, spin-polarised): 7.0 min on 16 vCPUs (Intel Xeon)."]}}